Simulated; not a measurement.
{"property": "migration barrier, by several methods", "host": "YOF", "host_structure": "rhombohedral", "defect": "vacancy of Y", "charge": -3, "unpaired_electrons": 0, "definition": "One hop of an atom of Y into the fully charged vacancy, over the second shortest distance between two sites of that element (in r²SCAN's perfect crystal, 3.80 Å), counted from the lower of its two ends. It had one elastic band, and no other path or form was sought, so it needn't be the barrier to long-range diffusion. That charge needn't be the stable one. This hop runs at 90° to the c axis, which lies along z.", "in_every_method": "The structures are r²SCAN's, in fixed supercells on the host's r²SCAN lattice, and the other methods' values are at those. A method shares the doubts of those that it builds on. There is no zero-point, thermal or spin–orbit term, and the two functionals have no added dispersion term. The supercells have no spin polarisation. A charged cell has a uniform background, and no correction, which would nearly cancel in a barrier.", "check_against_measurements": "The measured barriers were in cubic halides, LiH, MgO and SrTiO₃, and all but one were under 1 eV, so they say little of other oxides, nitrides or higher charges, whose errors may be several times as large.", "methods": [{"method": "r²SCAN", "program": "dft", "how": "Plane-wave PAW DFT at 520 eV, in 288 sites. The structures were relaxed with Γ alone, and the value is from single points with one mean-value k-point.", "known_error": "It missed 18 measured barriers of vacancies in simple salts and oxides by 0.10 eV on average (at worst 0.34 too low).", "barrier_eV": 3.4, "energies_of_the_band's_images_as_relaxed_eV": [0.0, 0.92, 3.23, 3.16, 3.4, 1.82, 0.0]}, {"method": "HSE06", "program": "dft", "how": "r²SCAN's value, plus the change from r²SCAN to HSE06 in self-consistent single points, in 96 sites at 520 eV with 2×2×2 k-points.", "known_error": "It missed 18 measured barriers of vacancies in simple salts and oxides by 0.12 eV on average (at worst 0.38 too low).", "barrier_eV": 3.23}, {"method": "RPA+ on r²SCAN's orbitals", "program": "dft", "how": "r²SCAN's value, plus the change from r²SCAN to exact exchange with random-phase correlation and a local short-range correction, evaluated once on r²SCAN's orbitals. That is for the whole cell of 96 sites at 500 eV, without the cores' correlation, at the one k-point (½, ½, 0).", "known_error": "It missed 18 measured barriers of vacancies in simple salts and oxides by 0.09 eV on average (at worst 0.33 too low). Another k-point moved its change by up to 0.24 eV in a test with a small gap, and by 0.03 or less in four others.", "barrier_eV": 3.49, "each_run_with_its_scf": ["25.1 minutes on 32 vCPUs, with 22 GiB", "22.6 minutes on 32 vCPUs, with 22 GiB"]}, {"method": "RPA+ on HSE06's orbitals", "program": "dft", "how": "HSE06's value, plus the change from HSE06 to exact exchange with random-phase correlation and a local short-range correction, evaluated once on HSE06's orbitals. That is for the whole cell of 96 sites at 500 eV, without the cores' correlation, at the one k-point (½, ½, 0).", "known_error": "It missed 18 measured barriers of vacancies in simple salts and oxides by 0.09 eV on average (at worst 0.34 too low). Other k-points moved its change by up to 0.05 eV in five hops in Si and Ge.", "barrier_eV": 3.47, "each_run_with_its_scf": ["28.8 minutes on 32 vCPUs, with 28 GiB", "21.7 minutes on 32 vCPUs, with 28 GiB"]}, {"method": "CCSD(T) embedded in RPA+", "program": "dft", "how": "The value in RPA+ on HSE06's orbitals, plus the change when coupled cluster with singles, doubles and perturbative triples replaces it for 80 electrons on and around 4 Y, 5 O and 1 F, in the same cell and at the same k-point. It keeps about 8 to 11 virtual natural orbitals for each occupied one, with an MP2 correction for more. The rest of the crystal stays in RPA+.", "known_error": "It missed 18 measured barriers of vacancies in simple salts and oxides by 0.09 eV on average (at worst 0.34 too low). A larger region or more virtual orbitals moved it by up to 0.03 eV in five simple closed-shell hops.", "barrier_eV": 3.45, "each_run_with_its_scf_and_rpa": ["123.8 minutes on 60 vCPUs, with 47 GiB", "63.8 minutes on 60 vCPUs, with 47 GiB"]}], "warnings_in_those_runs": {"correlation_precision": "With these settings, the correlated method runs partly below double precision."}, "structures": {"about": "r²SCAN's places in the smaller cell, in Å, of the atoms near the change, at the minimum and then at the saddle, where like atoms are paired by nearness. A star marks CCSD(T)'s region.", "unit_cell_ang": [[-3.796, 0.0, 0.0], [1.898, -3.288, 0.0], [1.898, 1.096, 6.302]], "supercell_ang": [[-7.593, -4.384, -6.302], [0.0, 8.767, -6.302], [7.593, -4.384, -6.302]], "atoms": ["Y* 0.00 0.00 0.00 → -1.46 -0.43 -0.55", "O* -3.73 0.00 -2.51 → -3.10 -0.15 -2.07", "O* -1.64 1.21 -0.62 → -1.29 1.57 -0.70", "F* -1.69 -1.18 1.11 → -2.07 -1.27 1.29", "Y* -1.88 1.07 -2.77 → -1.78 1.33 -2.95", "Y* -5.59 1.07 -2.77 → -5.64 1.11 -2.76", "Y* -3.73 -2.15 -2.77 → -3.65 -2.21 -2.76", "O* 0.09 -2.21 -0.57 → -0.10 -2.26 -0.56", "O* 0.08 -0.03 -2.29 → -0.09 -0.11 -2.45", "O* 1.96 1.09 -0.55 → 2.03 1.15 -0.62", "F 0.09 0.01 2.43 → 0.00 0.05 2.46", "F 0.08 2.20 1.08 → 0.20 2.64 1.29", "F 1.98 -1.12 1.06 → 2.06 -1.17 1.11", "F -3.73 2.24 -3.90 → -3.77 2.02 -3.85", "F -5.67 -1.12 -3.90 → -5.34 -0.93 -3.68", "F -1.80 -1.12 -3.90 → -1.85 -1.36 -4.06", "O -3.73 -2.42 -0.62 → -3.64 -2.49 -0.58", "O -5.83 1.21 -0.62 → -5.75 1.17 -0.65", "Y -1.87 -3.24 0.00 → -1.87 -3.52 0.05"]}, "run_times": ["r²SCAN relaxation of the crystal, in the DFT code (6 atoms): 10 s on 16 vCPUs (AMD EPYC).", "r²SCAN relaxation, in the DFT code, 4 runs (95 to 287 atoms): 23 to 85 s each on 16 vCPUs (AMD EPYC).", "r²SCAN elastic band, in the DFT code, 2 runs (95 to 287 atoms): 116 to 314 s each on 32 vCPUs (AMD EPYC).", "r²SCAN single point, in the DFT code, 4 runs (95 to 287 atoms): 25 to 88 s each on 16 vCPUs (AMD EPYC).", "HSE06 single point, in the DFT code, 2 runs (95 atoms): 160 to 165 s each on 16 vCPUs (AMD EPYC).", "RPA+ single point on r²SCAN's orbitals, in the DFT code, 2 runs (95 atoms): 1,356 to 1,507 s each on 32 vCPUs (AMD EPYC).", "RPA+ single point on HSE06's orbitals, in the DFT code, 2 runs (95 atoms): 1,301 to 1,730 s each on 32 vCPUs (AMD EPYC).", "CCSD(T) within RPA+ single point on HSE06's orbitals, in the DFT code, 2 runs (95 atoms): 3,829 to 7,429 s each on 60 vCPUs (AMD EPYC, Intel Xeon)."]}